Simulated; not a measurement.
{"material": "Fd-3m MgAl₂O₄(110) on P-4m2 Ga₂AsP(100) [zincblende (110)]", "family": "junctions of semiconductors and insulators", "design": {"substrate": "Ga2AsP", "film": "MgAl2O4", "fit": 1}, "method": "One abrupt interface between two stoichiometric slabs in vacuum, at 0 K, with the film strained to the substrate. Indices are on the axes of each space group's standard setting. Each crystal was relaxed beforehand in r²SCAN+rVV10 in VASP. The learned potential PET-MAD ranked its faces and endings, and with D3 chose the arrangement, and but for magnetic metals and some other magnets set the film's thinning and inner displacements and each slab's far face, which DFT holds as they are. r²SCAN+rVV10 in our DFT code (PAW, 480 eV, dipole correction) relaxed up to 6 Å on each side of the interface, and the same atoms of each slab alone, for up to three pairs of endings. The values are those of the pair with the highest work of separation less the cost of its two cuts, which is the potential's less what the bare slabs gain in DFT. Band edges are those of the unstrained bulk crystals in HSE06, plus any spin–orbit shift from r²SCAN in VASP, lined up by the atoms' potentials in each slab's middle, and followed to the interface along any field there.", "check_against_measurements": {"summary": "The valence offsets were compared with published measurements on 103 pairs, whatever face was measured, and the conduction offsets on 40, many of them derived from measured gaps. They were 0.91 and 0.93 eV off (root mean square). Half of the valence offsets were within 0.38 eV, but 19 missed by over 1 eV, and the worst by 3.9 eV. Sorted afterwards, those with a face that is said to be made neutral by a partly filled plane, or with a warning of a field, did no better than predicting no change, and those with a gap of over 6 eV were about 1.2 eV off. The work and the dipole are unchecked. About a fifth of the library was added after this comparison: most of its magnets, ordered alloys and semimetals, every crystal of over 24 atoms, and those with Pr, Nd or a noble gas.", "properties": {"valence offset": {"bar": "missed, with a mean error in a change of 0.92 eV, against a bar of 0.35 and 1.76 for predicting no change", "least_change_taken_as_resolved": "0.95 eV"}, "conduction offset": {"bar": "missed, with a mean error in a change of 0.70 eV, against a bar of 0.35 and 1.42 for predicting no change", "least_change_taken_as_resolved": "0.95 eV"}}}, "known_limit": "Our DFT code often warns that a k-mesh, which is shifted off Γ, lacks the crystal's symmetry. For 107 bulk crystals with that warning, the HSE06 gaps were within 0.1 eV of VASP's. Its effect on the slabs is untested.", "warnings": ["Under this face, Ga₂AsP's ordered cell has planes with unlike shares of As and P, where a random alloy's are alike. So its bare levels and the values belong to this ordering and ending, and needn't be the alloy's.", "Ga₂AsP is a small ordered cell, which stands for a crystal whose mixed atoms are usually disordered. Its gap and band edges may differ from a random one's by a few tenths of an eV.", "Nothing tests how far the two crystals would react in time, or whether this interface could be grown. Other faces, endings or oxygen contents can give very different values."], "caution": "Some of these results are doubtful; see the notes after them.", "substrate": {"formula": "Ga2AsP", "space_group": "P-4m2", "lattice_lengths_A": [3.912, 3.912, 5.561], "face": "(100)", "cells_in_the_ending": 1, "outer_planes_before_relaxing": "GaP, GaAs at 2.0 Å", "on_the_relaxed_bare_face": "each element's outermost atom lies at a depth of 0.0 Å for P, 0.5 Å for Ga and 2.1 Å for As", "hse06_gap_eV": 1.76, "r2scan_rvv10_gap_without_spin_orbit_coupling_eV": 1.45, "spin_orbit_coupling_included": true, "bare_ionisation_energy_eV": 5.4, "bare_electron_affinity_eV": 3.64}, "film": {"formula": "MgAl2O4", "space_group": "Fd-3m", "lattice_lengths_A": [8.062, 8.062, 8.062], "face": "(110)", "cells_in_the_ending": 1, "outer_planes_before_relaxing": "AlO, O at 0.3 Å, Mg₂Al₂O₄ at 1.6 Å, Al₂O₂ at 2.9 Å (the cut goes through a plane of Al₂O₂, and leaves it partly filled, with AlO)", "on_the_relaxed_bare_face": "each element's outermost atom lies at a depth of 0.0 Å for O, 0.4 Å for Al and 1.2 Å for Mg", "note": "The lattice lengths are the unstrained crystal's, and the bare levels the strained film's.", "hse06_gap_eV": 7.27, "r2scan_rvv10_gap_without_spin_orbit_coupling_eV": 6.22, "spin_orbit_coupling_included": false, "bare_ionisation_energy_eV": 8.1, "bare_electron_affinity_eV": 0.83}, "fit": "1 cell of MgAl₂O₄(110) on 2 of Ga₂AsP(100), with [1-10] along [001], in 43.5 Å² and 146 atoms; the film is strained by −2.4% and −2.9% in the plane and +1.9% along its normal", "values": {"valence_offset_eV": -3.87, "conduction_offset_eV": 1.64, "work_of_separation_J_per_m2": 1.16, "shortest_distance_across_A": 1.93, "interface_dipole_eV": -1.16, "alignment": "straddling (type I), with the lower conduction edge in Ga₂AsP and the higher valence edge in Ga₂AsP"}, "standard_errors": {}, "definitions": {"valence_offset_eV": "The film's valence edge less the substrate's.", "conduction_offset_eV": "The film's conduction edge less the substrate's.", "work_of_separation_J_per_m2": "The energy to part the interface into two relaxed slabs, with the film still strained.", "shortest_distance_across_A": "The shortest distance between an atom of the substrate and one of the film.", "interface_dipole_eV": "How far joining raises the film's levels against the substrate's, from where a common vacuum level puts them."}, "search": ["the learned potential PET-MAD, with D3's dispersion, relaxed 32 placings of 2 pairs of endings, and has a work of separation of 1.15 J/m² for this one", "Ga₂AsP ends, before relaxing and in one cell of its face, in GaP, GaAs at 2.0 Å", "MgAl₂O₄ ends, before relaxing and in one cell of its face, in AlO, O at 0.3 Å, Mg₂Al₂O₄ at 1.6 Å, Al₂O₂ at 2.9 Å (the cut goes through a plane of Al₂O₂, and leaves it partly filled, with AlO)", "Ga₂AsP's indices are on its ordered cell's axes, and its (100) is the (110) face of its parent zincblende"], "other_endings": ["in the same DFT with Ga₂AsP ending in GaAs, GaP at 2.0 Å, which ranks 0.07 J/m² behind: valence offset −3.81 eV, conduction offset +1.70 eV, dipole −1.09 eV and work of separation 1.10 J/m², with a bare ionisation energy of 5.39 eV for Ga₂AsP and O–Ga nearest across (its joined cell's furthest atom, of As, moved 0.33 Å)"], "bonding": "shortest distance across 1.93 Å (O–Ga, the film's atom first); contacts within 1.17 times their covalent radii and 0.7 Å of both atoms' shortest: O–Ga 4.6 per nm² at 1.93–2.07 Å, Al–P 2.3 per nm² at 2.66 Å", "structure": {"cell_A": [[0.0, 5.561, 0.0], [-7.824, 0.0, 0.0], [0.0, 0.0, 57.6]], "symbols": "Ga As Ga P Ga As Ga P Ga As Ga P Ga As Ga P Ga As Ga P Ga As Ga P Ga As Ga P Ga As Ga P Ga As Ga P Ga As Ga P Ga As Ga P Ga As Ga P O Al O Mg Mg Al Al O O O O O O Al Al O O Mg Mg Al Al O O O O O O Al Al O O Mg Mg Al Al O O O O O O Al Al O O Mg Mg Al Al O O O O O O Al Al O O Mg Mg Al Al O O O O O O Al Al O O Mg Mg Al Al O O O O O O Al Al O O Mg Mg Al Al O O O O O Al O", "substrate_atoms": 48, "positions_from_the_learned_potential_A": [[-1.96, 4.55, 7.71], [-3.91, 0.17, 6.97], [-3.91, 1.43, 9.09], [-1.95, 2.78, 9.24], [-1.95, 4.15, 11.19], [-3.91, 0.04, 11.13], [-3.91, 1.44, 13.12], [-1.96, 2.78, 13.12], [-1.96, 4.12, 15.08], [-3.91, 0.0, 15.08], [-3.91, 1.44, 17.03], [-1.96, 2.78, 17.03], [-1.96, 4.12, 18.99], [-3.91, 0.0, 18.99], [-3.91, 1.44, 20.94], [-1.96, 2.78, 20.94], [-1.96, 4.12, 22.9], [-3.91, 0.0, 22.9], [-3.92, 1.44, 24.85], [-1.95, 2.78, 24.83], [-1.96, 4.09, 26.81], [-3.91, 5.54, 26.76], [-3.81, 1.57, 28.56], [-2.01, 3.01, 28.86], [-5.87, 4.55, 7.71], [-7.82, 0.17, 6.97], [-7.82, 1.43, 9.09], [-5.86, 2.78, 9.24], [-5.86, 4.15, 11.19], [-7.82, 0.04, 11.13], [0.0, 1.44, 13.12], [-5.87, 2.78, 13.12], [-5.87, 4.12, 15.08], [0.0, 0.0, 15.08], [0.0, 1.44, 17.03], [-5.87, 2.78, 17.03], [-5.87, 4.12, 18.99], [0.0, 0.0, 18.99], [0.0, 1.44, 20.94], [-5.87, 2.78, 20.94], [-5.87, 4.12, 22.9], [0.0, 0.0, 22.9], [-0.0, 1.42, 24.88], [-5.88, 2.78, 24.86], [-5.88, 4.13, 26.83], [-0.02, 0.0, 26.87], [-0.14, 1.68, 28.64], [-5.84, 2.88, 28.86], [-4.32, 1.58, 50.63], [-5.86, 0.89, 50.27], [-7.65, 0.86, 50.39], [-2.98, 0.81, 49.38], [-4.67, 3.3, 49.35], [-0.06, 5.03, 49.12], [-0.1, 2.04, 48.95], [-6.07, 2.06, 48.9], [-1.83, 2.25, 49.02], [-5.91, 4.89, 49.42], [-1.83, 4.85, 49.18], [-7.67, 0.66, 47.75], [-0.06, 3.59, 47.99], [-1.98, 3.6, 47.82], [-5.83, 0.81, 47.55], [-4.0, 0.77, 47.58], [-3.83, 3.56, 47.58], [-6.89, 3.57, 46.3], [-0.98, 0.77, 46.21], [-3.86, 2.17, 46.27], [-3.88, 4.94, 46.29], [-2.02, 4.78, 46.28], [-5.75, 5.08, 46.24], [-2.0, 2.34, 46.25], [-5.76, 2.04, 46.19], [-3.79, 3.56, 44.98], [-3.97, 0.78, 44.98], [-5.83, 0.78, 44.81], [-1.92, 3.56, 44.81], [-0.06, 3.56, 44.64], [-7.7, 0.78, 44.64], [-2.95, 0.77, 43.36], [-4.81, 3.56, 43.36], [-7.79, 4.95, 43.36], [-7.79, 2.17, 43.36], [-5.91, 2.02, 43.36], [-1.85, 2.32, 43.36], [-5.91, 5.1, 43.36], [-1.84, 4.79, 43.36], [-7.7, 0.78, 42.08], [-0.06, 3.56, 42.08], [-1.92, 3.56, 41.91], [-5.83, 0.78, 41.91], [-3.97, 0.78, 41.74], [-3.79, 3.56, 41.74], [-6.86, 3.56, 40.46], [-0.9, 0.78, 40.46], [-3.88, 2.17, 40.46], [-3.88, 4.95, 40.46], [-2.0, 4.8, 40.46], [-5.76, 5.1, 40.46], [-2.0, 2.32, 40.46], [-5.76, 2.01, 40.46], [-3.79, 3.56, 39.18], [-3.97, 0.78, 39.18], [-5.83, 0.78, 39.01], [-1.92, 3.56, 39.0], [-0.06, 3.56, 38.83], [-7.7, 0.78, 38.83], [-2.95, 0.77, 37.55], [-4.81, 3.56, 37.55], [-7.79, 4.95, 37.55], [-7.79, 2.17, 37.55], [-5.91, 2.02, 37.55], [-1.85, 2.32, 37.55], [-5.91, 5.1, 37.55], [-1.84, 4.79, 37.55], [-7.7, 0.78, 36.27], [-0.06, 3.56, 36.27], [-1.92, 3.56, 36.1], [-5.83, 0.78, 36.1], [-3.97, 0.78, 35.93], [-3.79, 3.56, 35.93], [-6.85, 3.56, 34.66], [-0.97, 0.78, 34.71], [-3.87, 2.17, 34.64], [-3.87, 4.94, 34.64], [-2.01, 4.78, 34.65], [-5.75, 5.09, 34.67], [-2.01, 2.34, 34.66], [-5.75, 2.02, 34.68], [-3.83, 3.56, 33.31], [-3.97, 0.77, 33.35], [-5.8, 0.78, 33.3], [-1.97, 3.56, 33.14], [-0.0, 3.57, 32.98], [-7.66, 0.77, 33.17], [-2.91, 0.76, 31.68], [-4.79, 3.6, 31.56], [-0.05, 5.04, 31.9], [-0.04, 2.09, 31.95], [-5.95, 2.07, 31.86], [-1.79, 2.24, 31.9], [-6.01, 5.07, 31.76], [-1.78, 4.84, 31.84], [-7.69, 0.83, 30.5], [-5.83, 0.86, 30.53], [-4.14, 0.58, 30.18]], "relaxed_positions_A": [[-1.96, 4.55, 7.71], [-3.91, 0.17, 6.97], [-3.91, 1.43, 9.09], [-1.95, 2.78, 9.24], [-1.95, 4.15, 11.19], [-3.91, 0.04, 11.13], [-3.91, 1.44, 13.12], [-1.96, 2.78, 13.12], [-1.96, 4.12, 15.08], [-3.91, 0.0, 15.08], [-3.91, 1.44, 17.03], [-1.96, 2.78, 17.03], [-1.96, 4.12, 18.99], [-3.91, 0.0, 18.99], [-3.91, 1.44, 20.94], [-1.96, 2.78, 20.94], [-1.96, 4.12, 22.9], [-3.91, 0.0, 22.9], [-3.92, 1.45, 24.84], [-1.95, 2.78, 24.84], [-1.96, 4.09, 26.82], [-3.9, 5.55, 26.77], [-3.82, 1.58, 28.57], [-2.01, 3.02, 28.89], [-5.87, 4.55, 7.71], [-7.82, 0.17, 6.97], [-7.82, 1.43, 9.09], [-5.86, 2.78, 9.24], [-5.86, 4.15, 11.19], [-7.82, 0.04, 11.13], [0.0, 1.44, 13.12], [-5.87, 2.78, 13.12], [-5.87, 4.12, 15.08], [0.0, 0.0, 15.08], [0.0, 1.44, 17.03], [-5.87, 2.78, 17.03], [-5.87, 4.12, 18.99], [0.0, 0.0, 18.99], [0.0, 1.44, 20.94], [-5.87, 2.78, 20.94], [-5.87, 4.12, 22.9], [0.0, 0.0, 22.9], [-0.0, 1.43, 24.87], [-5.88, 2.79, 24.86], [-5.87, 4.14, 26.82], [-0.02, 0.01, 26.87], [-0.14, 1.68, 28.64], [-5.85, 2.9, 28.87], [-4.31, 1.57, 50.65], [-5.85, 0.88, 50.3], [-7.64, 0.85, 50.41], [-2.97, 0.8, 49.41], [-4.66, 3.29, 49.37], [-0.05, 5.02, 49.15], [-0.1, 2.03, 48.98], [-6.07, 2.05, 48.92], [-1.82, 2.24, 49.04], [-5.9, 4.88, 49.44], [-1.83, 4.84, 49.2], [-7.66, 0.65, 47.78], [-0.05, 3.58, 48.01], [-1.97, 3.58, 47.84], [-5.83, 0.8, 47.57], [-3.99, 0.76, 47.6], [-3.83, 3.54, 47.61], [-6.89, 3.56, 46.32], [-0.97, 0.76, 46.23], [-3.85, 2.16, 46.3], [-3.87, 4.92, 46.31], [-2.01, 4.77, 46.3], [-5.75, 5.07, 46.26], [-1.99, 2.33, 46.28], [-5.76, 2.03, 46.21], [-3.78, 3.54, 45.01], [-3.96, 0.76, 45.01], [-5.83, 0.76, 44.84], [-1.92, 3.54, 44.84], [-0.05, 3.55, 44.66], [-7.69, 0.76, 44.66], [-2.94, 0.76, 43.38], [-4.8, 3.55, 43.39], [-7.78, 4.94, 43.38], [-7.78, 2.15, 43.39], [-5.9, 2.0, 43.38], [-1.84, 2.31, 43.38], [-5.91, 5.09, 43.39], [-1.84, 4.78, 43.38], [-7.69, 0.76, 42.1], [-0.05, 3.54, 42.11], [-1.92, 3.54, 41.93], [-5.83, 0.76, 41.93], [-3.96, 0.77, 41.76], [-3.78, 3.54, 41.76], [-6.85, 3.54, 40.48], [-0.89, 0.77, 40.48], [-3.87, 2.15, 40.48], [-3.87, 4.93, 40.48], [-1.99, 4.78, 40.48], [-5.75, 5.09, 40.48], [-1.99, 2.31, 40.48], [-5.75, 2.0, 40.48], [-3.78, 3.54, 39.2], [-3.96, 0.76, 39.2], [-5.83, 0.76, 39.03], [-1.92, 3.54, 39.03], [-0.05, 3.55, 38.86], [-7.69, 0.76, 38.86], [-2.94, 0.76, 37.58], [-4.8, 3.55, 37.58], [-7.78, 4.94, 37.58], [-7.78, 2.15, 37.58], [-5.9, 2.0, 37.58], [-1.84, 2.31, 37.58], [-5.91, 5.09, 37.58], [-1.84, 4.78, 37.58], [-7.69, 0.76, 36.3], [-0.05, 3.54, 36.3], [-1.92, 3.54, 36.13], [-5.83, 0.76, 36.12], [-3.96, 0.77, 35.95], [-3.78, 3.54, 35.95], [-6.85, 3.54, 34.67], [-0.96, 0.77, 34.73], [-3.87, 2.16, 34.66], [-3.86, 4.93, 34.66], [-2.0, 4.76, 34.67], [-5.74, 5.08, 34.69], [-2.0, 2.33, 34.67], [-5.74, 2.01, 34.7], [-3.83, 3.55, 33.33], [-3.96, 0.76, 33.37], [-5.8, 0.76, 33.3], [-1.97, 3.54, 33.14], [-0.0, 3.55, 32.99], [-7.65, 0.76, 33.17], [-2.91, 0.74, 31.67], [-4.77, 3.6, 31.56], [-0.05, 5.03, 31.91], [-0.04, 2.07, 31.95], [-5.94, 2.06, 31.88], [-1.79, 2.22, 31.91], [-6.0, 5.06, 31.79], [-1.78, 4.83, 31.86], [-7.67, 0.8, 30.5], [-5.83, 0.84, 30.55], [-4.15, 0.56, 30.18]], "largest_force_eV_per_A": 0.049}, "notes_on_the_results": {"warnings": ["MgAl₂O₄'s bare levels, and so the dipole, are those of its partly filled plane, and may be far from a real surface's. So may the line-up, where the crystals hardly bond."]}, "run_times": ["structure search with the learned potential PET-MAD and D3 (146 atoms): 417 s on 16 vCPUs (AMD EPYC).", "r²SCAN+rVV10 potentials and edges of a bulk crystal in our DFT code, 2 runs (4 to 14 atoms): 4 to 7 s each on 16 vCPUs (AMD EPYC, Intel Xeon).", "HSE06 band edges of a bulk crystal in our DFT code, 2 runs (4 to 14 atoms): 6 to 11 s each on 16 vCPUs (AMD EPYC, Intel Xeon).", "r²SCAN+rVV10 relaxation of a slab in our DFT code, 5 runs (48 to 146 atoms): 29 to 382 s each on 16 vCPUs (AMD EPYC).", "r²SCAN+rVV10 single point of a slab in our DFT code, 5 runs (48 to 146 atoms): 38 to 240 s each on 16 vCPUs (AMD EPYC)."]}